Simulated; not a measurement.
{"formula": "CrP4", "space_group": "Cc", "property": "magnetic ground state among collinear orders", "method": {"name": "r²SCAN", "program": "dft", "known_error": "On metals of V to Ni other than oxides and halides in our tests, it told rightly whether a magnet has a net moment or is an antiferromagnet in 82 of 96, made strong magnets' net moments 14% too large on average, and gave moments to 13 of 22 that have no magnetic order. Its competing phases and elements may have used any of our builds. Put on one zero, their energies agreed within 0.13 meV per atom in nine of ten, but about one magnetic run in fifty ended in another state."}, "notes": ["The moments are spins alone, and a site's is that within a sphere whose radius is about 0.4 of its atom's shortest bond.", "A label such as Cr1 counts that element's sites, in the structure's order.", "Plain r²SCAN's moments in the antiferromagnetic metals that we tested were about right where the measured ones are large, but 1 to 2 μB too high where those are about 2 μB or less. Plain r²SCAN also gives moments, small or large, to many metals that have no magnetic order."], "caution": "Some of these results are doubtful; see the notes after them.", "values": {"magnetic_order": "antiferromagnetic", "kind_of_order_is_decided_in_this_method": true, "net_moment_μB_per_formula_unit": 0.0, "site_moments_μB": {"Cr1": [2.05, -2.05], "Cr2": [1.32, -1.32], "P1": [0.03, -0.03], "P2": [0.03, -0.03], "P4": [0.04, -0.04]}, "list_of_orders": [{"order": "the ground state's order (spins opposed in all of the Cr1–Cr2 pairs at 3.22 Å, none at 3.62 Å, none at 4.92 Å and all at 4.95 Å)", "energy_meV_per_magnetic_atom": -104}, {"order": "spins opposed in all of the Cr1–Cr2 pairs at 3.22 Å, all at 3.62 Å, all at 4.92 Å and all at 4.95 Å", "energy_meV_per_magnetic_atom": -64}, {"order": "parallel spins", "energy_meV_per_magnetic_atom": 0}, {"order": "spins opposed in none of the Cr1–Cr2 pairs at 3.22 Å, all at 3.62 Å, all at 4.92 Å and none at 4.95 Å", "energy_meV_per_magnetic_atom": 45}]}, "structure": {"cell": {"a": 5.193, "b": 10.81, "c": 11.2, "beta": 93.15}, "sites": [["Cr", "4a", 0, 0.1013, 0], ["Cr", "4a", 0.2371, 0.2396, 0.2361], ["P", "4a", 0.0404, 0.1019, 0.7888], ["P", "4a", 0.0474, 0.4092, 0.7686], ["P", "4a", 0.1888, 0.4444, 0.9603], ["P", "4a", 0.1911, 0.2436, 0.4502], ["P", "4a", 0.3048, 0.0595, 0.5301], ["P", "4a", 0.312, 0.2568, 0.0301], ["P", "4a", 0.4307, 0.1084, 0.7186], ["P", "4a", 0.4394, 0.4189, 0.7069]], "relaxed_in": "r²SCAN", "starting_structure": "a guess, made by putting other elements into another crystal's structure, and relaxing or resizing it with learned potentials"}, "ground_state": {"method": "r²SCAN", "program": "dft", "energy_above_hull_meV_per_atom": 0}, "notes_on_the_results": {"notes": ["By their coarse meshes of k-points, the list's energies can be several meV off.", "Spins are opposed in all of the Cr1–Cr2 pairs at 3.22 Å and in none at 3.62 Å. The spins form (001) layers 2.6 to 3.0 Å apart, two up and two down.", "This is the lowest state found from 23 collinear starts. The list's distances and energies, per Cr, are from rougher runs with fewer k-points, on one structure close to the final one. With the two compared states relaxed and with the full k-points, this state lies 10.1 meV per Cr below parallel spins. The list leaves out further states, from +50 up."]}}